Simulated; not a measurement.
{"material": "R-3m TlBiTe₂(01-12) on Pbcm PbO(100)", "family": "junctions of semiconductors and insulators", "design": {"substrate": "PbO", "film": "TlBiTe2", "fit": 1}, "method": "One abrupt interface between two stoichiometric slabs in vacuum, at 0 K, with the film strained to the substrate. Indices are on the axes of each space group's standard setting. Each crystal was relaxed beforehand in r²SCAN+rVV10 in VASP. The learned potential PET-MAD ranked its faces and endings, and with D3 chose the arrangement, and but for magnetic metals and some other magnets set the film's thinning and inner displacements and each slab's far face, which DFT holds as they are. r²SCAN+rVV10 in our DFT code (PAW, 480 eV, dipole correction) relaxed up to 6 Å on each side of the interface, and the same atoms of each slab alone, for up to three pairs of endings. The values are those of the pair with the highest work of separation less the cost of its two cuts, which is the potential's less what the bare slabs gain in DFT. Band edges are those of the unstrained bulk crystals in HSE06, plus any spin–orbit shift, lined up by the atoms' potentials in each slab's middle, and followed to the interface along any field there. The spin–orbit shifts of PbO and TlBiTe₂ are HSE06's own, on that build. They're how far the whole zone's edges move, against the mean potential, when the coupling is turned on.", "check_against_measurements": {"summary": "The valence offsets were compared with published measurements on 103 pairs, whatever face was measured, and the conduction offsets on 40, many of them derived from measured gaps. They were 0.91 and 0.93 eV off (root mean square). Half of the valence offsets were within 0.38 eV, but 19 missed by over 1 eV, and the worst by 3.9 eV. Sorted afterwards, those with a face that is said to be made neutral by a partly filled plane, or with a warning of a field, did no better than predicting no change, and those with a gap of over 6 eV were about 1.2 eV off. The work and the dipole are unchecked. About a fifth of the library was added after this comparison: most of its magnets, ordered alloys and semimetals, every crystal of over 24 atoms, and those with Pr, Nd or a noble gas.", "properties": {"valence offset": {"bar": "missed, with a mean error in a change of 0.92 eV, against a bar of 0.35 and 1.76 for predicting no change", "least_change_taken_as_resolved": "0.95 eV"}, "conduction offset": {"bar": "missed, with a mean error in a change of 0.70 eV, against a bar of 0.35 and 1.42 for predicting no change", "least_change_taken_as_resolved": "0.95 eV"}}}, "known_limit": "Our DFT code often warns that a k-mesh, which is shifted off Γ, lacks the crystal's symmetry. For 107 bulk crystals with that warning, the HSE06 gaps were within 0.1 eV of VASP's. Its effect on the slabs is untested.", "warnings": ["Nothing tests how far the two crystals would react in time, or whether this interface could be grown. Other faces, endings or oxygen contents can give very different values."], "caution": "Some of these results are doubtful; see the notes after them.", "substrate": {"formula": "PbO", "space_group": "Pbcm", "lattice_lengths_A": [5.915, 5.502, 4.724], "face": "(100)", "cells_in_the_ending": 1, "outer_planes_before_relaxing": "Pb₂, O₂ at 0.6 Å, O₂ at 2.2 Å, Pb₂ at 2.7 Å", "on_the_relaxed_bare_face": "each element's outermost atom lies at a depth of 0.0 Å for Pb and 0.6 Å for O", "hse06_gap_eV": 2.83, "r2scan_rvv10_gap_without_spin_orbit_coupling_eV": 2.45, "spin_orbit_coupling_included": true, "bare_ionisation_energy_eV": 5.46, "bare_electron_affinity_eV": 2.63}, "film": {"formula": "TlBiTe2", "space_group": "R-3m", "lattice_lengths_A": [4.532, 4.532, 23.408], "face": "(01-12)", "cells_in_the_ending": 1, "outer_planes_before_relaxing": "Te, TlBi at 1.8 Å (the cut goes through a plane of Te₂, and leaves it partly filled, with Te)", "on_the_relaxed_bare_face": "each element's outermost atom lies at a depth of 0.0 Å for Te, 1.6 Å for Tl and 1.7 Å for Bi", "note": "The lattice lengths are the unstrained crystal's, and the bare levels the strained film's.", "hse06_gap_eV": null, "r2scan_rvv10_gap_without_spin_orbit_coupling_eV": 0.53, "spin_orbit_coupling_included": true, "bare_ionisation_energy_eV": null, "bare_electron_affinity_eV": null}, "fit": "2 cells of TlBiTe₂(01-12) on 3 of PbO(100), with [2-1-10] along [001], in 78.0 Å² and 144 atoms; the film is strained by +4.2% and +0.3% in the plane and −2.8% along its normal", "values": {"valence_offset_eV": null, "conduction_offset_eV": null, "work_of_separation_J_per_m2": 0.19, "shortest_distance_across_A": 3.62, "interface_dipole_eV": 0.14, "alignment": null}, "standard_errors": {}, "definitions": {"valence_offset_eV": "The film's valence edge less the substrate's.", "conduction_offset_eV": "The film's conduction edge less the substrate's.", "work_of_separation_J_per_m2": "The energy to part the interface into two relaxed slabs, with the film still strained.", "shortest_distance_across_A": "The shortest distance between an atom of the substrate and one of the film.", "interface_dipole_eV": "How far joining raises the film's levels against the substrate's, from where a common vacuum level puts them."}, "search": ["the learned potential PET-MAD, with D3's dispersion, relaxed 32 placings, and has a work of separation of 0.22 J/m² for this one", "PbO ends, before relaxing and in one cell of its face, in Pb₂, O₂ at 0.6 Å, O₂ at 2.2 Å, Pb₂ at 2.7 Å", "TlBiTe₂ ends, before relaxing and in one cell of its face, in Te, TlBi at 1.8 Å (the cut goes through a plane of Te₂, and leaves it partly filled, with Te)"], "other_endings": [], "bonding": "shortest distance across 3.62 Å (Te–Pb, the film's atom first); contacts within 1.17 times their covalent radii and 0.7 Å of both atoms' shortest: none", "structure": {"cell_A": [[4.724, 0.0, 0.0], [0.0, 16.507, 0.0], [0.0, 0.0, 60.48]], "symbols": "Pb Pb O O O O Pb Pb Pb Pb O O O O Pb Pb Pb Pb O O O O Pb Pb Pb Pb O O O O Pb Pb Pb Pb O O O O Pb Pb Pb Pb O O O O Pb Pb Pb Pb O O O O Pb Pb Pb Pb O O O O Pb Pb Pb Pb O O O O Pb Pb Pb Pb O O O O Pb Pb Pb Pb O O O O Pb Pb Pb Pb O O O O Pb Pb Te Tl Bi Te Te Tl Bi Te Te Tl Bi Te Te Tl Bi Te Te Tl Bi Te Te Tl Bi Te Te Tl Bi Te Te Tl Bi Te Te Tl Bi Te Te Tl Bi Te Te Tl Bi Te Te Tl Bi Te", "substrate_atoms": 96, "positions_from_the_learned_potential_A": [[3.55, 2.79, 7.62], [1.19, 5.42, 7.62], [3.56, 4.98, 8.18], [1.19, 3.23, 8.19], [1.19, 0.49, 9.78], [3.56, 2.22, 9.78], [1.2, 2.67, 10.34], [3.56, 0.04, 10.34], [3.54, 2.81, 13.55], [1.18, 5.44, 13.55], [3.54, 5.0, 14.12], [1.18, 3.25, 14.12], [1.18, 0.5, 15.71], [3.54, 2.25, 15.71], [1.18, 2.69, 16.28], [3.54, 0.06, 16.28], [3.54, 2.81, 19.47], [1.18, 5.44, 19.47], [3.54, 5.0, 20.04], [1.18, 3.25, 20.04], [1.18, 0.5, 21.63], [3.54, 2.25, 21.63], [1.18, 2.69, 22.2], [3.54, 0.06, 22.2], [3.54, 2.67, 25.45], [1.18, 5.32, 25.37], [3.55, 4.88, 25.93], [1.19, 3.16, 25.99], [1.2, 0.43, 27.7], [3.56, 2.18, 27.61], [1.18, 2.66, 28.19], [3.54, 0.02, 28.28], [3.55, 8.29, 7.62], [1.19, 10.92, 7.62], [3.56, 10.48, 8.18], [1.19, 8.73, 8.19], [1.19, 5.99, 9.78], [3.56, 7.73, 9.78], [1.2, 8.17, 10.34], [3.56, 5.54, 10.34], [3.54, 8.31, 13.55], [1.18, 10.95, 13.55], [3.54, 10.5, 14.12], [1.18, 8.76, 14.12], [1.18, 6.01, 15.71], [3.54, 7.75, 15.71], [1.18, 8.2, 16.28], [3.54, 5.56, 16.28], [3.54, 8.31, 19.47], [1.18, 10.95, 19.47], [3.54, 10.5, 20.04], [1.18, 8.76, 20.04], [1.18, 6.01, 21.63], [3.54, 7.75, 21.63], [1.18, 8.2, 22.2], [3.54, 5.56, 22.2], [3.54, 8.25, 25.36], [1.17, 10.9, 25.41], [3.54, 10.42, 25.9], [1.18, 8.7, 25.94], [1.18, 5.93, 27.51], [3.55, 7.7, 27.51], [1.17, 8.11, 28.09], [3.53, 5.49, 28.08], [3.55, 13.79, 7.62], [1.19, 16.42, 7.62], [3.56, 15.98, 8.18], [1.19, 14.24, 8.19], [1.19, 11.49, 9.78], [3.56, 13.23, 9.78], [1.2, 13.67, 10.34], [3.56, 11.04, 10.34], [3.54, 13.81, 13.55], [1.18, 16.45, 13.55], [3.54, 16.0, 14.12], [1.18, 14.26, 14.12], [1.18, 11.51, 15.71], [3.54, 13.25, 15.71], [1.18, 13.7, 16.28], [3.54, 11.06, 16.28], [3.54, 13.81, 19.47], [1.18, 16.45, 19.47], [3.54, 16.0, 20.04], [1.18, 14.26, 20.04], [1.18, 11.51, 21.63], [3.54, 13.25, 21.63], [1.18, 13.7, 22.2], [3.54, 11.06, 22.2], [3.54, 13.74, 25.51], [1.18, 16.35, 25.56], [3.56, 15.91, 26.13], [1.19, 14.17, 26.08], [1.18, 11.38, 27.58], [3.55, 13.1, 27.62], [1.18, 13.54, 28.24], [3.54, 10.89, 28.13], [1.33, 16.34, 52.86], [1.34, 5.19, 51.34], [3.7, 0.74, 51.13], [1.33, 2.18, 49.28], [3.69, 6.6, 49.36], [3.69, 3.75, 47.54], [1.33, 16.13, 47.53], [3.69, 0.88, 45.8], [1.33, 5.36, 45.65], [1.33, 2.5, 43.92], [3.69, 6.62, 43.92], [1.33, 16.13, 42.18], [3.69, 4.11, 42.03], [3.69, 1.25, 40.3], [1.33, 5.37, 40.3], [3.69, 6.63, 38.57], [1.33, 2.86, 38.42], [1.33, 16.45, 36.76], [3.69, 3.99, 36.74], [1.33, 5.26, 34.82], [3.69, 1.47, 35.04], [3.7, 6.48, 32.78], [1.33, 2.78, 33.16], [3.69, 3.52, 31.39], [1.33, 8.08, 52.86], [1.34, 13.44, 51.34], [3.7, 9.0, 51.13], [1.33, 10.44, 49.28], [3.69, 14.86, 49.36], [3.69, 12.0, 47.54], [1.33, 7.87, 47.53], [3.69, 9.13, 45.8], [1.33, 13.62, 45.65], [1.33, 10.75, 43.92], [3.69, 14.88, 43.92], [1.33, 7.88, 42.18], [3.69, 12.37, 42.03], [3.69, 9.5, 40.3], [1.33, 13.62, 40.3], [3.69, 14.88, 38.57], [1.33, 11.11, 38.42], [1.34, 8.26, 36.59], [3.69, 12.24, 36.68], [1.33, 13.63, 34.86], [3.69, 9.82, 34.76], [3.69, 15.22, 32.93], [1.36, 11.35, 32.98], [3.7, 12.45, 31.35]], "relaxed_positions_A": [[3.55, 2.79, 7.62], [1.19, 5.42, 7.62], [3.56, 4.98, 8.18], [1.19, 3.23, 8.19], [1.19, 0.49, 9.78], [3.56, 2.22, 9.78], [1.2, 2.67, 10.34], [3.56, 0.04, 10.34], [3.54, 2.81, 13.55], [1.18, 5.44, 13.55], [3.54, 5.0, 14.12], [1.18, 3.25, 14.12], [1.18, 0.5, 15.71], [3.54, 2.25, 15.71], [1.18, 2.69, 16.28], [3.54, 0.06, 16.28], [3.54, 2.81, 19.47], [1.18, 5.44, 19.47], [3.54, 5.0, 20.04], [1.18, 3.25, 20.04], [1.18, 0.5, 21.63], [3.54, 2.25, 21.63], [1.18, 2.69, 22.2], [3.54, 0.06, 22.2], [3.55, 2.69, 25.44], [1.18, 5.32, 25.36], [3.55, 4.89, 25.94], [1.19, 3.16, 26.01], [1.19, 0.44, 27.68], [3.56, 2.18, 27.61], [1.19, 2.65, 28.18], [3.55, 0.02, 28.26], [3.55, 8.29, 7.62], [1.19, 10.92, 7.62], [3.56, 10.48, 8.18], [1.19, 8.73, 8.19], [1.19, 5.99, 9.78], [3.56, 7.73, 9.78], [1.2, 8.17, 10.34], [3.56, 5.54, 10.34], [3.54, 8.31, 13.55], [1.18, 10.95, 13.55], [3.54, 10.5, 14.12], [1.18, 8.76, 14.12], [1.18, 6.01, 15.71], [3.54, 7.75, 15.71], [1.18, 8.2, 16.28], [3.54, 5.56, 16.28], [3.54, 8.31, 19.47], [1.18, 10.95, 19.47], [3.54, 10.5, 20.04], [1.18, 8.76, 20.04], [1.18, 6.01, 21.63], [3.54, 7.75, 21.63], [1.18, 8.2, 22.2], [3.54, 5.56, 22.2], [3.54, 8.25, 25.35], [1.18, 10.89, 25.38], [3.55, 10.43, 25.89], [1.18, 8.7, 25.96], [1.18, 5.93, 27.5], [3.55, 7.7, 27.5], [1.18, 8.11, 28.09], [3.54, 5.51, 28.07], [3.55, 13.79, 7.62], [1.19, 16.42, 7.62], [3.56, 15.98, 8.18], [1.19, 14.24, 8.19], [1.19, 11.49, 9.78], [3.56, 13.23, 9.78], [1.2, 13.67, 10.34], [3.56, 11.04, 10.34], [3.54, 13.81, 13.55], [1.18, 16.45, 13.55], [3.54, 16.0, 14.12], [1.18, 14.26, 14.12], [1.18, 11.51, 15.71], [3.54, 13.25, 15.71], [1.18, 13.7, 16.28], [3.54, 11.06, 16.28], [3.54, 13.81, 19.47], [1.18, 16.45, 19.47], [3.54, 16.0, 20.04], [1.18, 14.26, 20.04], [1.18, 11.51, 21.63], [3.54, 13.25, 21.63], [1.18, 13.7, 22.2], [3.54, 11.06, 22.2], [3.55, 13.75, 25.5], [1.19, 16.36, 25.53], [3.55, 15.92, 26.13], [1.19, 14.18, 26.08], [1.18, 11.39, 27.56], [3.55, 13.11, 27.61], [1.19, 13.54, 28.22], [3.55, 10.89, 28.09], [1.33, 16.33, 52.87], [1.33, 5.19, 51.36], [3.7, 0.74, 51.14], [1.32, 2.18, 49.29], [3.69, 6.6, 49.37], [3.69, 3.74, 47.55], [1.32, 16.12, 47.54], [3.69, 0.87, 45.81], [1.33, 5.36, 45.66], [1.32, 2.49, 43.93], [3.69, 6.62, 43.93], [1.33, 16.13, 42.19], [3.69, 4.11, 42.04], [3.69, 1.24, 40.32], [1.32, 5.37, 40.31], [3.69, 6.63, 38.58], [1.33, 2.86, 38.43], [1.33, 16.46, 36.75], [3.69, 3.97, 36.72], [1.33, 5.28, 34.83], [3.69, 1.47, 35.01], [3.69, 6.44, 32.67], [1.32, 2.82, 33.16], [3.69, 3.55, 31.35], [1.33, 8.08, 52.87], [1.33, 13.44, 51.36], [3.7, 8.99, 51.14], [1.32, 10.43, 49.29], [3.69, 14.85, 49.37], [3.69, 12.0, 47.55], [1.32, 7.87, 47.54], [3.69, 9.13, 45.81], [1.33, 13.61, 45.66], [1.32, 10.75, 43.93], [3.69, 14.87, 43.93], [1.33, 7.88, 42.19], [3.69, 12.36, 42.04], [3.69, 9.5, 40.32], [1.32, 13.62, 40.31], [3.69, 14.88, 38.58], [1.33, 11.11, 38.43], [1.33, 8.27, 36.58], [3.69, 12.22, 36.67], [1.33, 13.65, 34.9], [3.69, 9.85, 34.77], [3.69, 15.18, 32.86], [1.34, 11.38, 33.01], [3.69, 12.43, 31.36]], "largest_force_eV_per_A": 0.02}, "notes_on_the_results": {"warnings": ["TlBiTe₂'s bare levels, and so the dipole, are those of its partly filled plane, and may be far from a real surface's. So may the line-up, where the crystals hardly bond.", "Over the whole zone, and with spin–orbit coupling, HSE06 leaves TlBiTe₂ next to no gap, so it has no band edges to line up.", "The comparison with measurements had no search of the whole zone, and took every spin–orbit shift from r²SCAN, so it doesn't test how the edges of PbO are found here."], "why_null": "Values of hse06_gap_eV, bare_ionisation_energy_eV, bare_electron_affinity_eV, valence_offset_eV, conduction_offset_eV and alignment that aren't known to be sound are left out."}, "run_times": ["structure search with the learned potential PET-MAD and D3 (144 atoms): 201 s on 16 vCPUs (AMD EPYC).", "r²SCAN+rVV10 potentials and edges of a bulk crystal in our DFT code, 2 runs (4 to 8 atoms): 3 to 7 s each on 16 vCPUs (AMD EPYC).", "HSE06 band edges of a bulk crystal in our DFT code, 2 runs (4 to 8 atoms): 5 to 13 s each on 16 vCPUs (AMD EPYC, Intel Xeon).", "r²SCAN+rVV10 relaxation of a slab in our DFT code, 3 runs (48 to 144 atoms): 70 to 770 s each on 16 vCPUs (AMD EPYC).", "r²SCAN+rVV10 single point of a slab in our DFT code, 3 runs (48 to 144 atoms): 49 to 349 s each on 16 vCPUs (AMD EPYC).", "HSE06 band edges of PbO, at listed points and over the zone, in our DFT code (8 atoms): 32 s on 16 vCPUs (Intel Xeon).", "HSE06 band edges of PbO over the zone, without and with spin–orbit coupling, each started from r²SCAN, in our DFT code (8 atoms): 42 s on 16 vCPUs (Intel Xeon).", "HSE06 band edges of TlBiTe₂, at listed points and over the zone, in our DFT code (4 atoms): 13 s on 16 vCPUs (AMD EPYC).", "HSE06 band edges of TlBiTe₂ over the zone, without and with spin–orbit coupling, each started from r²SCAN, in our DFT code (4 atoms): 220 s on 16 vCPUs (Intel Xeon)."]}